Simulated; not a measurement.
{"series": "The ideal strength of wurtzite AlN in tension along [0 0 0 1], by pressure", "what_changes": "the hydrostatic pressure", "about": "These values are gathered from the members' own records, and the series may have further members that aren't given here. A pair of members is compared in the methods that have both. The methods disagree on it if two put it in opposite orders, each by more than any stated margin, and it's otherwise too close to tell if one is within that margin. Signs are counted likewise. A percentage is null where the mean size is within the margin. Agreement between methods doesn't show that they're right.", "quantities": [{"quantity": "the peak stress, in GPa", "methods_and_checks": [{"for": ["-2 GPa", "4 GPa", "8 GPa"], "about": "The ideal strength is the first peak of the true stress against the engineering strain, along a path that keeps the cell's periodicity and the symmetry that the load leaves. It is an upper bound for a crystal with no defects, and real ones usually fail far below it. Each functional followed its own path in VASP 6.6.1 (a patched build), but any value of HSE06's is an estimate from a single point. Values of this sort haven't been checked against measurements."}, {"for": ["0 GPa"], "about": "The ideal strength is the first peak of the true stress against the engineering strain, along a path that keeps the cell's periodicity and the symmetry that the load leaves. It is an upper bound for a crystal with no defects, and real ones usually fail far below it. Each functional followed its own path in VASP 6.6.1 (a patched build), but any value of HSE06's is an estimate from a single point. On the cases calculated so far, the main method missed its check against published measurements, most of them taken from abstracts or at second hand: the limit in tension should be at least the strength of the best whiskers, nanowires and sheets, and was 2.4 times that at the median of 31 axes. But it was over 10% below in 5, mostly fcc metals along [1 1 0], whose measurements are themselves doubtful. Over all, the order was right in 84% of the pairs whose measurements differ by over 30%."}], "members": [{"member": "-2 GPa", "r2SCAN": 40.2, "PBEsol": 38.6, "RPBE": 33.1, "HSE06": 40.1}, {"member": "0 GPa", "r2SCAN": 42.7, "PBEsol": 41.1, "RPBE": 35.5, "HSE06": 42.6}, {"member": "4 GPa", "r2SCAN": 47.6, "PBEsol": 46.2, "RPBE": 40.5, "HSE06": 47.4}, {"member": "8 GPa", "r2SCAN": 52.8, "PBEsol": 51.3, "RPBE": 45.5, "HSE06": 52.7}], "agreement": {"margin": 0.2, "all methods": {"on_each_member's_sign": {"agree": 4, "disagree": 0}, "on_each_pair's_order": {"agree": 6, "disagree": 0}}, "PBEsol against r2SCAN": {"on_each_member's_sign": {"agree": 4, "disagree": 0}, "on_each_pair's_order": {"agree": 6, "disagree": 0}, "mean_difference": -1.53, "mean_absolute_difference_as_percent_of_the_mean_size": 3.3, "mean_absolute_difference_in_changes_between_members_as_percent_of_their_mean_size": 1.6}, "RPBE against r2SCAN": {"on_each_member's_sign": {"agree": 4, "disagree": 0}, "on_each_pair's_order": {"agree": 6, "disagree": 0}, "mean_difference": -7.18, "mean_absolute_difference_as_percent_of_the_mean_size": 15.7, "mean_absolute_difference_in_changes_between_members_as_percent_of_their_mean_size": 1.6}, "HSE06 against r2SCAN": {"on_each_member's_sign": {"agree": 4, "disagree": 0}, "on_each_pair's_order": {"agree": 6, "disagree": 0}, "mean_difference": -0.125, "mean_absolute_difference_as_percent_of_the_mean_size": 0.3, "mean_absolute_difference_in_changes_between_members_as_percent_of_their_mean_size": 0.7}}}, {"quantity": "the strain at the peak, in per cent", "methods_and_checks": [{"for": ["-2 GPa", "4 GPa", "8 GPa"], "about": "The ideal strength is the first peak of the true stress against the engineering strain, along a path that keeps the cell's periodicity and the symmetry that the load leaves. It is an upper bound for a crystal with no defects, and real ones usually fail far below it. Each functional followed its own path in VASP 6.6.1 (a patched build), but any value of HSE06's is an estimate from a single point. Values of this sort haven't been checked against measurements."}, {"for": ["0 GPa"], "about": "The ideal strength is the first peak of the true stress against the engineering strain, along a path that keeps the cell's periodicity and the symmetry that the load leaves. It is an upper bound for a crystal with no defects, and real ones usually fail far below it. Each functional followed its own path in VASP 6.6.1 (a patched build), but any value of HSE06's is an estimate from a single point. On the cases calculated so far, the main method missed its check against published measurements, most of them taken from abstracts or at second hand: the limit in tension should be at least the strength of the best whiskers, nanowires and sheets, and was 2.4 times that at the median of 31 axes. But it was over 10% below in 5, mostly fcc metals along [1 1 0], whose measurements are themselves doubtful. Over all, the order was right in 84% of the pairs whose measurements differ by over 30%."}], "members": [{"member": "-2 GPa", "r2SCAN": 15.0, "PBEsol": 15.8, "RPBE": 14.3}, {"member": "0 GPa", "r2SCAN": 15.8, "PBEsol": 16.4, "RPBE": 15.0}, {"member": "4 GPa", "r2SCAN": 17.5, "PBEsol": 17.5, "RPBE": 16.2}, {"member": "8 GPa", "r2SCAN": 17.5, "PBEsol": 18.8, "RPBE": 17.5}], "agreement": {"margin": 2.0, "all methods": {"on_each_member's_sign": {"agree": 4, "disagree": 0}, "on_each_pair's_order": {"agree": 1, "disagree": 0, "too_close_to_tell": 5}}, "PBEsol against r2SCAN": {"on_each_member's_sign": {"agree": 4, "disagree": 0}, "on_each_pair's_order": {"agree": 1, "disagree": 0, "too_close_to_tell": 5}, "mean_difference": 0.675, "mean_absolute_difference_as_percent_of_the_mean_size": 4.1, "mean_absolute_difference_in_changes_between_members_as_percent_of_their_mean_size": null}, "RPBE against r2SCAN": {"on_each_member's_sign": {"agree": 4, "disagree": 0}, "on_each_pair's_order": {"agree": 1, "disagree": 0, "too_close_to_tell": 5}, "mean_difference": -0.7, "mean_absolute_difference_as_percent_of_the_mean_size": 4.3, "mean_absolute_difference_in_changes_between_members_as_percent_of_their_mean_size": null}}}]}